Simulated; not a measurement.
{"material": "Pm-3m FeCo(110) on R-3m BaGeF₆(01-12)", "family": "metals on semiconductors and insulators", "design": {"substrate": "BaGeF6", "film": "FeCo", "fit": 1}, "method": "One abrupt interface between two stoichiometric slabs in vacuum, at 0 K, with the film strained to the substrate. Indices are on the axes of each space group's standard setting. Each crystal was relaxed beforehand in r²SCAN+rVV10 in VASP. The learned potential PET-MAD ranked its faces and endings, and with D3 chose the arrangement, and but for magnetic metals and some other magnets set the film's thinning and inner displacements and each slab's far face, which DFT holds as they are. r²SCAN+rVV10 in our DFT code (PAW, 480 eV, dipole correction) relaxed up to 6 Å on each side of the interface, and the same atoms of each slab alone, for up to three pairs of endings. The values are those of the pair with the highest work of separation less the cost of its two cuts, which is the potential's less what the bare slabs gain in DFT. Band edges are those of the unstrained bulk crystals in HSE06, plus any spin–orbit shift from r²SCAN in VASP, lined up by the atoms' potentials in each slab's middle, and followed to the interface along any field there.", "check_against_measurements": {"summary": "The barriers were compared with published measurements on 249 pairs, whatever face was measured and with a pair's two barriers related by its measured gap, and were 0.45 eV off for electrons and 0.53 for holes (root mean square), with the largest misses on wide gaps. Their differences between two substrates under one metal beat predicting none, though for electrons only narrowly without the gaps of over 5 eV, but those between two metals on one substrate didn't: they were 0.44 eV off against 0.38, though 70% of those measured at 0.2 eV or more had the right sign. The works were compared with those of 62 pairs, mostly from liquid drops on ceramics or glass and then raised by 28% (the median by which the solid metals' calculated surface energies exceed their liquids' measured surface tensions), and were 0.76 J/m² too high on average, most of all on nitrides, SiC and diamond, and their differences were worse than predicting none (1.04 against 0.54 J/m²). The dipole is unchecked. Where two metals' barriers were calculated to differ by 0.65 eV or more, the measured difference was typically a third of that, so a ranking of metals is the calculation's, and may not hold in real contacts. The 25 electron barriers that were calculated at 0.6 eV or less, with 1.5 eV or more for holes, were 0.5 eV too low on average. About a fifth of the library was added after this comparison: most of its magnets, ordered alloys and semimetals, every crystal of over 24 atoms, and those with Pr, Nd or a noble gas. Eleven electron barriers with those metals, seven of them Cr's, were then 0.77 eV off, or 0.43 without Cr on BN, which was 2.2 eV too low. Three more were stopped unfinished.", "properties": {"electron barrier": {"bar": "missed, with an error in a change of substrate of 0.63 eV, against a bar of 0.40 and 1.31 for predicting no change", "least_change_taken_as_resolved": "0.65 eV"}, "hole barrier": {"bar": "missed, with an error in a change of substrate of 0.80 eV, against a bar of 0.40 and 1.71 for predicting no change", "least_change_taken_as_resolved": "0.8 eV"}}, "failed": {"a barrier's change between two metals on one substrate": "an error of 0.44 eV, against a bar of 0.40 and 0.38 for predicting no change", "work of separation": "an error in a change of 1.04 J/m², against a bar of 0.45 and 0.54 for predicting no change"}}, "known_limit": "Against measurements of liquid metals on crystals with a gap, this method's works of separation did worse than predicting no change. They are those of ideal, clean faces, and can be many times the measured ones, above all on diamond, SiC and nitrides.", "warnings": ["Nothing tests how far the two crystals would react in time, or whether this interface could be grown. Other faces, endings or oxygen contents can give very different values."], "caution": "Some of these results are doubtful; see the notes after them.", "substrate": {"formula": "BaGeF6", "space_group": "R-3m", "lattice_lengths_A": [7.271, 7.271, 7.058], "face": "(01-12)", "cells_in_the_ending": 1, "outer_planes_before_relaxing": "F, F₂ at 1.1 Å, BaGe at 1.6 Å, F₂ at 2.2 Å (the cut goes through a plane of F₂, and leaves it partly filled, with F)", "on_the_relaxed_bare_face": "each element's outermost atom lies at a depth of 0.0 Å for F, 1.5 Å for Ge and 1.8 Å for Ba", "hse06_gap_eV": 8.56, "r2scan_rvv10_gap_without_spin_orbit_coupling_eV": 7.0, "spin_orbit_coupling_included": true, "bare_ionisation_energy_eV": 10.54, "bare_electron_affinity_eV": 1.99}, "film": {"formula": "FeCo", "space_group": "Pm-3m", "lattice_lengths_A": [2.828, 2.828, 2.828], "face": "(110)", "cells_in_the_ending": 1, "outer_planes_before_relaxing": "FeCo, FeCo at 2.0 Å", "on_the_relaxed_bare_face": "each element's outermost atom lies at a depth of 0.0 Å for Fe and 0.1 Å for Co", "note": "The lattice lengths are the unstrained crystal's, and the bare levels the strained film's.", "bare_work_function_eV": 4.97}, "fit": "3 cells of FeCo(110) on 1 of BaGeF₆(01-12), with [1-11] along [01-1-1], in 35.0 Å² and 84 atoms; the film is strained by +5.0% and −1.8% in the plane and −1.8% along its normal", "values": {"electron_barrier_eV": 1.96, "hole_barrier_eV": 6.59, "work_of_separation_J_per_m2": 0.59, "shortest_distance_across_A": 2.07, "interface_dipole_eV": 1.02}, "standard_errors": {}, "definitions": {"electron_barrier_eV": "The substrate's conduction edge less the Fermi level.", "hole_barrier_eV": "The Fermi level less the substrate's valence edge.", "work_of_separation_J_per_m2": "The energy to part the interface into two relaxed slabs, with the film still strained.", "shortest_distance_across_A": "The shortest distance between an atom of the substrate and one of the film.", "interface_dipole_eV": "How far joining raises the film's levels against the substrate's, from where a common vacuum level puts them."}, "search": ["the learned potential PET-MAD, with D3's dispersion, relaxed 32 placings, and has a work of separation of 0.86 J/m² for this one", "BaGeF₆ ends, before relaxing and in one cell of its face, in F, F₂ at 1.1 Å, BaGe at 1.6 Å, F₂ at 2.2 Å (the cut goes through a plane of F₂, and leaves it partly filled, with F)", "FeCo ends, before relaxing and in one cell of its face, in FeCo, FeCo at 2.0 Å", "the potential has no spin, and was given Cr in place of Fe and Ni in place of Co", "in the search, ferromagnetic FeCo kept its bulk's structure throughout"], "other_endings": [], "bonding": "shortest distance across 2.07 Å (Fe–F, the film's atom first); contacts within 1.17 times their covalent radii and 0.7 Å of both atoms' shortest: Fe–F 2.9 per nm² at 2.07 Å, Fe–Ba 2.9 per nm² at 3.48 Å", "structure": {"cell_A": [[4.812, 0.0, 0.0], [0.0, 7.271, 0.0], [0.0, 0.0, 44.8]], "symbols": "F F F Ba Ge F F F F F F Ba Ge F F F F F F Ba Ge F F F F F F Ba Ge F F F F F F Ba Ge F F F F F F Ba Ge F F F Fe Co Fe Co Fe Co Fe Co Fe Co Fe Co Fe Co Fe Co Fe Co Fe Co Fe Co Fe Co Fe Co Fe Co Fe Co Fe Co Fe Co Fe Co", "substrate_atoms": 48, "positions_from_the_learned_potential_A": [[2.99, 7.27, 7.3], [0.08, 1.36, 8.34], [0.08, 5.89, 8.34], [1.46, 3.63, 9.06], [3.82, 7.27, 8.82], [2.65, 6.01, 9.54], [2.65, 1.25, 9.53], [3.8, 3.63, 10.37], [4.56, 7.27, 10.49], [0.84, 4.87, 11.45], [0.85, 2.39, 11.46], [2.1, 7.27, 11.96], [4.5, 3.63, 12.06], [3.34, 2.39, 12.61], [3.34, 4.88, 12.61], [4.44, 0.0, 13.47], [0.42, 3.64, 13.69], [1.52, 1.25, 14.54], [1.52, 6.02, 14.54], [2.77, 3.64, 15.12], [0.36, 0.0, 15.12], [4.02, 6.02, 15.71], [4.02, 1.25, 15.71], [0.31, 3.64, 16.55], [1.1, 0.0, 16.77], [2.2, 4.89, 17.62], [2.2, 2.38, 17.62], [3.45, 0.0, 18.2], [1.04, 3.64, 18.2], [4.7, 2.38, 18.79], [4.7, 4.89, 18.79], [0.99, 0.0, 19.63], [1.78, 3.64, 19.85], [2.7, 1.38, 20.78], [2.96, 6.17, 20.8], [4.14, 3.61, 21.19], [1.66, 0.03, 21.3], [0.69, 5.92, 21.91], [0.33, 1.12, 21.86], [1.62, 3.23, 22.97], [2.3, 0.2, 23.03], [3.37, 5.0, 23.33], [3.81, 2.64, 24.12], [4.61, 7.25, 24.31], [2.49, 3.84, 24.39], [1.75, 2.65, 25.55], [1.23, 5.04, 24.75], [3.5, 4.65, 25.7], [1.83, 6.11, 37.5], [1.03, 1.26, 37.5], [0.23, 0.05, 35.54], [2.64, 0.05, 35.54], [1.83, 6.11, 33.58], [1.03, 1.26, 33.58], [0.23, 0.05, 31.61], [2.64, 0.05, 31.61], [1.83, 6.11, 29.65], [1.03, 1.26, 29.65], [0.23, 0.05, 27.68], [2.64, 0.05, 27.68], [3.44, 1.26, 37.5], [2.64, 3.68, 37.5], [1.83, 2.47, 35.54], [4.24, 2.47, 35.54], [3.44, 1.26, 33.58], [2.64, 3.68, 33.58], [1.83, 2.47, 31.61], [4.24, 2.47, 31.61], [3.44, 1.26, 29.65], [2.64, 3.68, 29.65], [1.83, 2.47, 27.68], [4.24, 2.47, 27.68], [0.23, 3.68, 37.5], [4.24, 6.11, 37.5], [3.44, 4.89, 35.54], [1.03, 4.89, 35.54], [0.23, 3.68, 33.58], [4.24, 6.11, 33.58], [3.44, 4.89, 31.61], [1.03, 4.89, 31.61], [0.23, 3.68, 29.65], [4.24, 6.11, 29.65], [3.44, 4.89, 27.68], [1.03, 4.89, 27.68]], "relaxed_positions_A": [[2.99, 7.27, 7.3], [0.08, 1.36, 8.34], [0.08, 5.89, 8.34], [1.46, 3.63, 9.06], [3.82, 7.27, 8.82], [2.65, 6.01, 9.54], [2.65, 1.25, 9.53], [3.8, 3.63, 10.37], [4.56, 7.27, 10.49], [0.84, 4.87, 11.45], [0.85, 2.39, 11.46], [2.1, 7.27, 11.96], [4.5, 3.63, 12.06], [3.34, 2.39, 12.61], [3.34, 4.88, 12.61], [4.44, 0.0, 13.47], [0.42, 3.64, 13.69], [1.52, 1.25, 14.54], [1.52, 6.02, 14.54], [2.77, 3.64, 15.12], [0.36, 0.0, 15.12], [4.02, 6.02, 15.71], [4.02, 1.25, 15.71], [0.31, 3.64, 16.55], [1.1, 0.0, 16.77], [2.2, 4.89, 17.62], [2.2, 2.38, 17.62], [3.45, 0.0, 18.2], [1.04, 3.64, 18.2], [4.7, 2.38, 18.79], [4.7, 4.89, 18.79], [0.99, 0.0, 19.63], [1.78, 3.64, 19.85], [2.76, 1.35, 20.72], [2.95, 6.14, 20.74], [4.15, 3.62, 21.26], [1.7, 0.03, 21.3], [0.7, 5.94, 21.89], [0.4, 1.15, 21.83], [1.64, 3.39, 22.79], [2.37, 0.18, 22.99], [3.42, 5.03, 23.39], [3.76, 2.58, 23.88], [4.68, 7.28, 24.37], [2.47, 3.79, 24.33], [1.62, 2.52, 25.28], [1.26, 5.04, 24.72], [3.51, 4.31, 25.71], [1.68, 5.99, 37.62], [0.88, 1.15, 37.62], [0.08, -0.06, 35.66], [2.48, -0.06, 35.66], [1.68, 5.99, 33.69], [0.88, 1.15, 33.69], [0.08, -0.06, 31.72], [2.48, -0.06, 31.73], [1.69, 5.99, 29.74], [0.88, 1.16, 29.76], [0.08, -0.06, 27.84], [2.49, -0.07, 27.84], [3.28, 1.15, 37.62], [2.48, 3.57, 37.62], [1.68, 2.36, 35.66], [4.09, 2.36, 35.66], [3.28, 1.15, 33.69], [2.48, 3.57, 33.69], [1.68, 2.37, 31.71], [4.08, 2.36, 31.72], [3.27, 1.15, 29.74], [2.48, 3.57, 29.72], [1.65, 2.31, 27.66], [4.08, 2.31, 27.88], [0.08, 3.57, 37.62], [4.09, 5.99, 37.62], [3.28, 4.78, 35.66], [0.88, 4.78, 35.66], [0.08, 3.57, 33.69], [4.09, 5.99, 33.69], [3.28, 4.77, 31.71], [0.87, 4.78, 31.73], [0.07, 3.57, 29.72], [4.08, 5.98, 29.76], [3.3, 4.82, 27.7], [0.9, 4.81, 27.89]], "largest_force_eV_per_A": 0.128}, "notes_on_the_results": {"warnings": ["BaGeF₆'s bare levels, and so the dipole, are those of its partly filled plane, and may be far from a real surface's. So may the line-up, where the crystals hardly bond."]}, "run_times": ["structure search with the learned potential PET-MAD and D3 (84 atoms): 242 s on 16 vCPUs (AMD EPYC).", "r²SCAN+rVV10 potentials and edges of a bulk crystal in our DFT code (8 atoms): 5 s on 16 vCPUs (AMD EPYC).", "HSE06 band edges of a bulk crystal in our DFT code (8 atoms): 10 s on 16 vCPUs (Intel Xeon).", "r²SCAN+rVV10 relaxation of a slab in our DFT code, 4 runs (36 to 84 atoms): 44 to 898 s each on 16 vCPUs (AMD EPYC, Intel Xeon).", "r²SCAN+rVV10 single point of a slab in our DFT code (84 atoms): 269 s on 60 vCPUs (AMD EPYC).", "r²SCAN+rVV10 single point of a slab in our DFT code, 2 runs (36 to 48 atoms): 82 to 120 s each on 16 vCPUs (AMD EPYC, Intel Xeon)."]}